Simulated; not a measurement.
{"formula": "Ba6N2Te3", "space_group": "R-3c", "property": "phonon spectrum", "method": {"name": "harmonic phonons by finite displacements in r²SCAN+rVV10", "program": "The DFT code for the forces and phonopy 4.13 for the interpolation, with our own scripts for the force constants and sums", "known_error": "In our tests of r²SCAN on insulators without moments, the highest optical frequency at Γ, without any longitudinal shift, was typically 1.3% from the measured one (91 crystals) and the entropy at 298 K 1.2% (62), with nine in ten within about 6 and 4%, but one soft polar mode was 30% too low."}, "notes": ["The force constants are from frozen waves at 4 distinct wavevectors, on a superlattice that is at least 18 Å across.", "The LO–TO splitting is from Born charges and ε∞ found by perturbation theory with r²SCAN.", "The optical frequencies at Γ are without the shift of the longitudinal modes.", "The sums over the modes are given whether or not the crystal survives to each temperature, and leave out anharmonicity and thermal expansion.", "An instability between the calculated wavevectors could be missed, as could a weak one to a uniform strain.", "The Debye temperature is that of a Debye spectrum with the same mean frequency, and can lie far from the usual one, which rests on the sound waves.", "The dispersion's lines are in the reciprocal axes of the conventional cell, and run from Γ up to the wave that doubles the primitive cell. A point with * is interpolated, which is least sure for the lowest branches, and can make a real mode imaginary. At ζ = 0 the longitudinal modes have their shift for that direction.", "Wavevectors q are in the reciprocal axes of the conventional cell.", "The values leave out spin–orbit coupling.", "The remaining notes are on the crystal's structure and ground state.", "The gap in r²SCAN+rVV10 is typically 20 to 30% too narrow, by our tests."], "structure": {"cell": {"a": 13.337, "c": 14.47}, "sites": [["Ba", "36f", 0.0311, 0.1681, 0.3788], ["N", "6a", 0, 0, 0.25], ["N", "6b", 0, 0, 0], ["Te", "18e", 0.3894, 0, 0.25]], "relaxed_in": "r²SCAN+rVV10", "starting_structure": "a guess, made by putting other elements into another crystal's structure, and relaxing or resizing it with learned potentials"}, "values": {"has_imaginary_modes": false, "highest_frequency_cm-1": 391, "optical_frequencies_at_gamma_cm-1": [40, 40, 49, 49, 50, 54, 54, 54, 58, 58, 63, 63, 65, 66, 66, 74, 74, 76, 77, 77, 77, 79, 79, 81, 81, 82, 83, 83, 84, 84, 85, 91, 91, 93, 93, 96, 98, 101, 101, 101, 101, 103, 108, 110, 110, 115, 115, 124, 129, 132, 147, 186, 214, 214, 266, 266, 290, 290, 309, 316, 316, 351, 387], "highest_longitudinal_frequency_at_gamma_cm-1": 389, "frequencies_at_zone_boundary_cm-1": {"q = (0, 1/2, 1)": [26, 33, 39, 40, 44, 44, 45, 46, 51, 51, 57, 58, 59, 60, 61, 66, 68, 69, 70, 71, 72, 74, 76, 78, 78, 79, 81, 82, 83, 84, 86, 86, 86, 88, 89, 89, 92, 92, 96, 98, 98, 105, 105, 106, 106, 108, 110, 113, 115, 118, 127, 129, 130, 148, 187, 215, 217, 267, 267, 281, 290, 316, 327, 360, 365, 390], "q = (1/2, 0, 1/2)": [30, 30, 38, 38, 43, 43, 49, 49, 52, 52, 53, 53, 57, 57, 64, 64, 68, 68, 74, 74, 75, 75, 76, 76, 78, 78, 80, 80, 83, 83, 87, 87, 88, 88, 89, 89, 92, 92, 96, 96, 104, 104, 107, 107, 108, 108, 111, 111, 114, 114, 125, 125, 139, 139, 234, 234, 234, 234, 262, 262, 308, 308, 339, 339, 378, 378], "q = (0, 0, 3/2)": [41, 41, 41, 41, 46, 46, 51, 51, 51, 51, 52, 52, 61, 61, 61, 61, 63, 63, 68, 68, 68, 68, 81, 81, 81, 81, 81, 81, 83, 83, 87, 87, 87, 87, 89, 89, 89, 89, 98, 98, 103, 103, 103, 103, 111, 111, 111, 111, 114, 114, 124, 124, 135, 135, 235, 235, 235, 235, 250, 250, 323, 323, 323, 323, 385, 385]}, "dispersion_cm-1": {"(ζ, 0, 0)": {"ζ = 0": [0, 0, 0, 40, 40, 49, 49, 50, 54, 54, 55, 58, 58, 63, 63, 65, 66, 66, 74, 74, 76, 77, 77, 77, 79, 81, 81, 81, 82, 83, 85, 85, 85, 90, 91, 91, 93, 95, 96, 98, 101, 101, 101, 103, 108, 110, 110, 111, 115, 124, 125, 129, 132, 147, 186, 214, 214, 266, 266, 290, 290, 309, 316, 351, 376, 387], "ζ = 3/4*": [26, 33, 37, 40, 42, 42, 47, 50, 53, 54, 55, 58, 60, 60, 63, 63, 64, 66, 70, 71, 73, 74, 76, 78, 79, 79, 81, 83, 83, 84, 85, 86, 87, 89, 89, 92, 92, 92, 98, 99, 101, 103, 104, 108, 108, 109, 109, 111, 114, 115, 126, 129, 131, 148, 187, 216, 217, 266, 267, 283, 289, 324, 326, 356, 365, 390], "ζ = 3/2": [26, 33, 39, 40, 44, 44, 45, 46, 51, 51, 57, 58, 59, 60, 61, 66, 68, 69, 70, 71, 72, 74, 76, 78, 78, 79, 81, 82, 83, 84, 86, 86, 86, 88, 89, 89, 92, 92, 96, 98, 98, 105, 105, 106, 106, 108, 110, 113, 115, 118, 127, 129, 130, 148, 187, 215, 217, 267, 267, 281, 290, 316, 327, 360, 365, 390]}, "(ζ, ζ, 0)": {"ζ = 0": [0, 0, 0, 40, 40, 49, 49, 50, 54, 54, 55, 58, 58, 63, 63, 65, 66, 66, 74, 74, 76, 77, 77, 77, 79, 81, 81, 81, 82, 83, 85, 85, 85, 90, 91, 91, 93, 95, 96, 98, 101, 101, 101, 103, 108, 110, 110, 111, 115, 124, 125, 129, 132, 147, 186, 214, 214, 266, 266, 290, 290, 309, 316, 351, 376, 387], "ζ = 1/3*": [22, 31, 38, 40, 43, 44, 48, 51, 51, 52, 54, 56, 57, 58, 62, 64, 67, 70, 72, 73, 73, 75, 76, 77, 78, 79, 80, 81, 83, 85, 86, 87, 88, 88, 89, 90, 91, 95, 96, 98, 98, 103, 105, 106, 108, 108, 109, 114, 115, 117, 128, 129, 131, 148, 187, 215, 216, 266, 267, 283, 291, 316, 323, 357, 367, 390], "ζ = 1/2": [26, 33, 39, 40, 44, 44, 45, 46, 51, 51, 57, 58, 59, 60, 61, 66, 68, 69, 70, 71, 72, 74, 76, 78, 78, 79, 81, 82, 83, 84, 86, 86, 86, 88, 89, 89, 92, 92, 96, 98, 98, 105, 105, 106, 106, 108, 110, 113, 115, 118, 127, 129, 130, 148, 187, 215, 217, 267, 267, 281, 290, 316, 327, 360, 365, 390]}, "(0, 0, ζ)": {"ζ = 0": [0, 0, 0, 40, 40, 49, 49, 50, 54, 54, 55, 58, 58, 63, 63, 65, 66, 66, 74, 74, 76, 77, 77, 79, 79, 81, 81, 82, 83, 83, 85, 85, 85, 89, 91, 91, 93, 93, 97, 98, 101, 101, 101, 101, 103, 109, 110, 110, 115, 115, 124, 129, 132, 147, 214, 214, 266, 266, 290, 290, 309, 316, 316, 327, 351, 389], "ζ = 3/4*": [23, 23, 35, 35, 45, 47, 49, 50, 50, 55, 56, 56, 61, 62, 62, 63, 64, 64, 72, 72, 73, 76, 76, 77, 79, 79, 83, 83, 83, 83, 84, 84, 88, 91, 91, 92, 92, 95, 97, 97, 105, 105, 105, 108, 108, 108, 108, 111, 111, 114, 122, 129, 136, 142, 209, 221, 221, 254, 254, 292, 292, 336, 336, 339, 368, 387], "ζ = 3/2": [41, 41, 41, 41, 46, 46, 51, 51, 51, 51, 52, 52, 61, 61, 61, 61, 63, 63, 68, 68, 68, 68, 81, 81, 81, 81, 81, 81, 83, 83, 87, 87, 87, 87, 89, 89, 89, 89, 98, 98, 103, 103, 103, 103, 111, 111, 111, 111, 114, 114, 124, 124, 135, 135, 235, 235, 235, 235, 250, 250, 323, 323, 323, 323, 385, 385]}}, "density_of_states": {"bin_width_cm-1": 20, "percent_of_modes": [0, 5, 15, 19, 21, 15, 5, 1, 0, 1, 2, 3, 2, 1, 2, 2, 1, 1, 2, 2]}, "mean_frequency_cm-1": 119, "mean_frequency_by_element_cm-1": {"Ba": 83, "N": 285, "Te": 80}, "debye_temperature_of_the_mean_frequency_K": 228, "widest_gap_cm-1": 38, "branch_groups": [{"branches": 54, "range_cm-1": [0, 148], "kinetic_energy_percent": {"Ba": 66, "Te": 33}}, {"branches": 12, "range_cm-1": [186, 391], "kinetic_energy_percent": {"N": 97}}], "zero_point_energy_meV_per_atom": 22.1, "vibrational_free_energy_meV_per_atom": {"50 K": 21, "100 K": 13, "200 K": -17, "298 K": -58, "600 K": -227, "1000 K": -511}, "vibrational_entropy_J_per_K_mol_atoms": {"50 K": 8.9, "100 K": 20.4, "200 K": 35.2, "298 K": 44.6, "600 K": 61.7, "1000 K": 74.3}, "isochoric_heat_capacity_J_per_K_mol_atoms": {"50 K": 13.4, "100 K": 19.4, "200 K": 23.0, "298 K": 24.0, "600 K": 24.7, "1000 K": 24.8}, "isochoric_specific_heat_at_298_K_J_per_g_K": 0.214, "mean_on_site_force_constant_N_per_m": {"Ba": 66, "N": 71, "Te": 53}, "rms_displacement_along_one_axis_at_298_K_Å": {"Ba": 0.119, "N": 0.115, "Te": 0.116}, "rms_displacement_along_one_axis_at_0_K_Å": {"Ba": 0.042, "N": 0.069, "Te": 0.043}, "rms_displacement_by_axis_at_298_K_Å": {"Ba": {"c": 0.122, "perpendicular to c": 0.117}, "N": {"c": 0.104, "perpendicular to c": 0.119}, "Te": {"c": 0.129, "perpendicular to c": 0.109}}}, "ground_state": {"method": "r²SCAN+rVV10", "program": "dft", "energy_above_hull_meV_per_atom": 0, "magnetic_order": "none"}, "notes_on_the_results": {"notes": ["The zone's boundary is listed only where a wave doubles the cell. The softest mode there has 69% of its kinetic energy on Ba and 31% on Te."]}, "run_times": {"this_property": ["r²SCAN+rVV10 single point, 57 runs: from 15 s (22 atoms, 4×4×4 k-mesh) to 1.9 min (44 atoms, 32 k-points) on 16 vCPUs (AMD EPYC), summing to 63 min.", "r²SCAN DFPT permittivity and Born charges with their ground state (22 atoms, 3×3×3 k-mesh, further k-points of its own for the field's response): 74 s on 16 vCPUs (AMD EPYC).", "phonopy, phonon spectrum and thermal properties from given force constants (22 atoms): 3 s on 4 vCPUs (AMD EPYC).", "phonopy, phonon density of states from given force constants (22 atoms): 2 s on 4 vCPUs (Intel Xeon).", "phonopy, phonon dispersion from given force constants (22 atoms): 1 s on 4 vCPUs (AMD EPYC).", "Together these used 17 vCPU-hours."]}}